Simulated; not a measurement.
{"material": "Pm-3m Ba₃SnO(111) on P6₃/mmc InSe(0001)", "family": "metals on semiconductors and insulators", "design": {"substrate": "InSe", "film": "Ba3SnO", "fit": 1}, "method": "One abrupt interface between two stoichiometric slabs in vacuum, at 0 K, with the film strained to the substrate. Indices are on the axes of each space group's standard setting. Each crystal was relaxed beforehand in r²SCAN+rVV10 in VASP. The learned potential PET-MAD ranked its faces and endings, and with D3 chose the arrangement, and but for magnetic metals and some other magnets set the film's thinning and inner displacements and each slab's far face, which DFT holds as they are. r²SCAN+rVV10 in our DFT code (PAW, 480 eV, dipole correction) relaxed up to 6 Å on each side of the interface, and the same atoms of each slab alone, for up to three pairs of endings. The values are those of the pair with the highest work of separation less the cost of its two cuts, which is the potential's less what the bare slabs gain in DFT. Band edges are those of the unstrained bulk crystals in HSE06, plus any spin–orbit shift from r²SCAN in VASP, lined up by the atoms' potentials in each slab's middle, and followed to the interface along any field there.", "check_against_measurements": {"summary": "The barriers were compared with published measurements on 249 pairs, whatever face was measured and with a pair's two barriers related by its measured gap, and were 0.45 eV off for electrons and 0.53 for holes (root mean square), with the largest misses on wide gaps. Their differences between two substrates under one metal beat predicting none, though for electrons only narrowly without the gaps of over 5 eV, but those between two metals on one substrate didn't: they were 0.44 eV off against 0.38, though 70% of those measured at 0.2 eV or more had the right sign. The works were compared with those of 62 pairs, mostly from liquid drops on ceramics or glass and then raised by 28% (the median by which the solid metals' calculated surface energies exceed their liquids' measured surface tensions), and were 0.76 J/m² too high on average, most of all on nitrides, SiC and diamond, and their differences were worse than predicting none (1.04 against 0.54 J/m²). The dipole is unchecked. Where two metals' barriers were calculated to differ by 0.65 eV or more, the measured difference was typically a third of that, so a ranking of metals is the calculation's, and may not hold in real contacts. The 25 electron barriers that were calculated at 0.6 eV or less, with 1.5 eV or more for holes, were 0.5 eV too low on average. About a fifth of the library was added after this comparison: most of its magnets, ordered alloys and semimetals, every crystal of over 24 atoms, and those with Pr, Nd or a noble gas. Eleven electron barriers with those metals, seven of them Cr's, were then 0.77 eV off, or 0.43 without Cr on BN, which was 2.2 eV too low. Three more were stopped unfinished.", "properties": {"electron barrier": {"bar": "missed, with an error in a change of substrate of 0.63 eV, against a bar of 0.40 and 1.31 for predicting no change", "least_change_taken_as_resolved": "0.65 eV"}, "hole barrier": {"bar": "missed, with an error in a change of substrate of 0.80 eV, against a bar of 0.40 and 1.71 for predicting no change", "least_change_taken_as_resolved": "0.8 eV"}}, "failed": {"a barrier's change between two metals on one substrate": "an error of 0.44 eV, against a bar of 0.40 and 0.38 for predicting no change", "work of separation": "an error in a change of 1.04 J/m², against a bar of 0.45 and 0.54 for predicting no change"}}, "known_limit": "Against measurements of liquid metals on crystals with a gap, this method's works of separation did worse than predicting no change. They are those of ideal, clean faces, and can be many times the measured ones, above all on diamond, SiC and nitrides.", "warnings": ["Nothing tests how far the two crystals would react in time, or whether this interface could be grown. Other faces, endings or oxygen contents can give very different values."], "caution": "Some of these results are doubtful; see the notes after them.", "substrate": {"formula": "InSe", "space_group": "P6_3/mmc", "lattice_lengths_A": [4.026, 4.026, 16.911], "face": "(0001)", "cells_in_the_ending": 1, "outer_planes_before_relaxing": "Se, In at 1.3 Å", "on_the_relaxed_bare_face": "each element's outermost atom lies at a depth of 0.0 Å for Se and 1.3 Å for In", "hse06_gap_eV": 1.12, "r2scan_rvv10_gap_without_spin_orbit_coupling_eV": 0.81, "spin_orbit_coupling_included": true, "bare_ionisation_energy_eV": 5.69, "bare_electron_affinity_eV": 4.57}, "film": {"formula": "Ba3SnO", "space_group": "Pm-3m", "lattice_lengths_A": [5.438, 5.438, 5.438], "face": "(111)", "cells_in_the_ending": 1, "outer_planes_before_relaxing": "Ba₃Sn, O at 1.6 Å", "on_the_relaxed_bare_face": "each element's outermost atom lies at a depth of 0.0 Å for Ba, 0.2 Å for Sn and 1.2 Å for O", "note": "The lattice lengths are the unstrained crystal's, and the bare levels the strained film's.", "bare_work_function_eV": 2.51}, "fit": "1 cell of Ba₃SnO(111) on 4 of InSe(0001), with [01-1] along [11-20], in 56.1 Å² and 68 atoms; the film is strained by +4.7% and +4.7% in the plane and −2.4% along its normal", "values": {"electron_barrier_eV": 0.18, "hole_barrier_eV": 0.94, "work_of_separation_J_per_m2": 1.06, "shortest_distance_across_A": 2.59, "interface_dipole_eV": -2.24}, "standard_errors": {"electron_barrier_eV": 0.2, "hole_barrier_eV": 0.2, "interface_dipole_eV": 0.2}, "definitions": {"electron_barrier_eV": "The substrate's conduction edge less the Fermi level.", "hole_barrier_eV": "The Fermi level less the substrate's valence edge.", "work_of_separation_J_per_m2": "The energy to part the interface into two relaxed slabs, with the film still strained.", "shortest_distance_across_A": "The shortest distance between an atom of the substrate and one of the film.", "interface_dipole_eV": "How far joining raises the film's levels against the substrate's, from where a common vacuum level puts them.", "standard_errors": "Rough allowances for tied endings, a field in a slab, charge in r²SCAN's bands or a semimetal's gap on the k-mesh. They aren't statistical, and leave out the method's own error."}, "search": ["the learned potential PET-MAD, with D3's dispersion, relaxed 32 placings of 2 pairs of endings, and has a work of separation of 1.00 J/m² for this one", "InSe ends, before relaxing and in one cell of its face, in Se, In at 1.3 Å", "Ba₃SnO ends, before relaxing and in one cell of its face, in Ba₃Sn, O at 1.6 Å"], "other_endings": ["in the same DFT with Ba₃SnO ending in O, Ba₃Sn at 1.6 Å, which ranks 0.48 J/m² behind: electron barrier −0.42 eV, hole barrier 1.54 eV, dipole −1.34 eV and work of separation 0.58 J/m², with a bare work function of 2.81 eV for Ba₃SnO and O–Se nearest across (its joined cell's furthest atom, of O, moved 0.95 Å; less sure, for charge in r²SCAN's own bands and a negative barrier)"], "bonding": "shortest distance across 2.59 Å (Sn–Se, the film's atom first); contacts within 1.17 times their covalent radii and 0.7 Å of both atoms' shortest: Sn–Se 1.8 per nm² at 2.59 Å, Ba–Se 12.5 per nm² at 3.38–3.46 Å", "structure": {"cell_A": [[8.051, 0.0, 0.0], [-4.026, 6.973, 0.0], [0.0, 0.0, 48.0]], "symbols": "Se In In Se Se In In Se Se In In Se Se In In Se Se In In Se Se In In Se Se In In Se Se In In Se Se In In Se Se In In Se Se In In Se Se In In Se O Ba Ba Ba Sn O Ba Ba Ba Sn O Ba Ba Ba Sn O Ba Ba Ba Sn", "substrate_atoms": 48, "positions_from_the_learned_potential_A": [[0.01, 2.33, 6.59], [2.02, 1.17, 7.86], [2.01, 1.16, 10.65], [0.0, 2.32, 11.92], [2.01, 1.16, 15.05], [0.0, 2.32, 16.32], [0.0, 2.32, 19.11], [2.01, 1.16, 20.38], [0.0, 2.32, 23.51], [2.0, 1.15, 24.8], [2.08, 0.79, 27.66], [0.03, 2.49, 28.71], [-2.01, 5.82, 6.59], [0.01, 4.66, 7.86], [0.0, 4.65, 10.65], [-2.01, 5.81, 11.92], [0.0, 4.65, 15.05], [-2.01, 5.81, 16.32], [-2.01, 5.81, 19.11], [0.0, 4.65, 20.38], [-2.01, 5.81, 23.51], [0.01, 4.64, 24.8], [-0.49, 4.93, 27.51], [-2.69, 6.19, 29.91], [4.03, 2.33, 6.59], [6.04, 1.17, 7.86], [6.04, 1.16, 10.65], [4.03, 2.32, 11.92], [6.04, 1.16, 15.05], [4.03, 2.32, 16.32], [4.03, 2.32, 19.11], [6.04, 1.16, 20.38], [4.03, 2.32, 23.51], [6.04, 1.16, 24.71], [6.14, 1.1, 27.53], [4.08, 2.29, 28.88], [2.02, 5.82, 6.59], [4.03, 4.66, 7.86], [4.03, 4.65, 10.65], [2.01, 5.81, 11.92], [4.03, 4.65, 15.05], [2.01, 5.81, 16.32], [2.01, 5.81, 19.11], [4.03, 4.65, 20.38], [2.01, 5.81, 23.51], [4.03, 4.66, 24.8], [4.38, 4.78, 27.66], [1.88, 5.7, 28.71], [0.16, 4.57, 41.41], [0.19, 6.82, 40.79], [-1.81, 3.46, 40.77], [2.1, 3.41, 40.78], [-3.86, 6.88, 40.4], [4.19, 2.24, 39.02], [4.18, 4.55, 37.61], [2.2, 1.08, 37.6], [6.18, 1.09, 37.61], [0.16, 4.56, 37.45], [-3.87, 6.88, 36.02], [0.19, 2.24, 34.59], [2.17, 5.72, 34.6], [-1.84, 5.7, 34.58], [4.17, 2.22, 34.34], [0.12, 4.57, 32.66], [0.17, 6.87, 31.37], [-1.85, 3.37, 31.36], [2.04, 3.47, 31.28], [8.01, 0.01, 31.98]], "relaxed_positions_A": [[0.01, 2.33, 6.59], [2.02, 1.17, 7.86], [2.01, 1.16, 10.65], [0.0, 2.32, 11.92], [2.01, 1.16, 15.05], [0.0, 2.32, 16.32], [0.0, 2.32, 19.11], [2.01, 1.16, 20.38], [0.0, 2.32, 23.51], [2.0, 1.15, 24.79], [2.1, 0.76, 27.65], [0.04, 2.5, 28.69], [-2.01, 5.82, 6.59], [0.01, 4.66, 7.86], [0.0, 4.65, 10.65], [-2.01, 5.81, 11.92], [0.0, 4.65, 15.05], [-2.01, 5.81, 16.32], [-2.01, 5.81, 19.11], [0.0, 4.65, 20.38], [-2.01, 5.81, 23.51], [0.02, 4.64, 24.8], [-0.48, 4.92, 27.5], [-2.74, 6.22, 29.9], [4.03, 2.33, 6.59], [6.04, 1.17, 7.86], [6.04, 1.16, 10.65], [4.03, 2.32, 11.92], [6.04, 1.16, 15.05], [4.03, 2.32, 16.32], [4.03, 2.32, 19.11], [6.04, 1.16, 20.38], [4.03, 2.32, 23.51], [6.04, 1.16, 24.72], [6.15, 1.1, 27.54], [4.09, 2.28, 28.86], [2.02, 5.82, 6.59], [4.03, 4.66, 7.86], [4.03, 4.65, 10.65], [2.01, 5.81, 11.92], [4.03, 4.65, 15.05], [2.01, 5.81, 16.32], [2.01, 5.81, 19.11], [4.03, 4.65, 20.38], [2.01, 5.81, 23.51], [4.02, 4.67, 24.79], [4.41, 4.77, 27.65], [1.88, 5.69, 28.69], [0.14, 4.57, 41.43], [0.17, 6.83, 40.8], [-1.82, 3.46, 40.79], [2.08, 3.42, 40.8], [-3.87, 6.89, 40.41], [4.17, 2.24, 39.03], [4.16, 4.55, 37.62], [2.18, 1.08, 37.62], [6.16, 1.1, 37.62], [0.15, 4.56, 37.47], [-3.88, 6.89, 36.03], [0.17, 2.24, 34.59], [2.16, 5.73, 34.6], [-1.87, 5.71, 34.59], [4.16, 2.24, 34.33], [0.11, 4.58, 32.66], [0.16, 6.86, 31.36], [-1.84, 3.39, 31.36], [2.03, 3.48, 31.28], [8.0, 0.03, 31.97]], "largest_force_eV_per_A": 0.025}, "notes_on_the_results": {"warnings": ["The Fermi level has reached r²SCAN's own conduction band, whose carriers hold it back, so the barriers are less sure. The edges are read just behind the relaxed atoms.", "Ba₃SnO has few states at its Fermi level, which its faces, strain or doping can therefore move, and it's calculated without spin–orbit coupling. On this k-mesh its slab shows a gap of 0.28 eV, within which that level is unsure, and the standard errors allow half of it.", "The joined cell has rearranged, moving an atom of Se in InSe by 1.4 Å, and another search could end elsewhere."]}, "run_times": ["structure search with the learned potential PET-MAD and D3 (68 atoms): 174 s on 16 vCPUs (AMD EPYC).", "r²SCAN+rVV10 potentials and edges of a bulk crystal in our DFT code (8 atoms): 8 s on 16 vCPUs (Intel Xeon).", "HSE06 band edges of a bulk crystal in our DFT code (8 atoms): 14 s on 16 vCPUs (Intel Xeon).", "r²SCAN+rVV10 relaxation of a slab in our DFT code, 2 runs (48 to 68 atoms): 41 to 90 s each on 16 vCPUs (AMD EPYC).", "r²SCAN+rVV10 single point of a slab in our DFT code (68 atoms): 206 s on 60 vCPUs (Intel Xeon).", "r²SCAN+rVV10 single point of a slab in our DFT code (48 atoms): 176 s on 16 vCPUs (AMD EPYC).", "r²SCAN+rVV10 relaxation of a slab in our DFT code, 3 runs (20 to 68 atoms): 82 to 628 s each on 16 vCPUs (AMD EPYC).", "r²SCAN+rVV10 single point of a slab in our DFT code, 2 runs (20 atoms): 149 to 179 s each on 16 vCPUs (AMD EPYC, Intel Xeon).", "r²SCAN+rVV10 single point of a slab in our DFT code (68 atoms): 804 s on 60 vCPUs (Intel Xeon)."]}